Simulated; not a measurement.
{"material": "C2/m Ga₂O₃(100) on F-43m GaN(110)", "family": "junctions of semiconductors and insulators", "design": {"substrate": "GaN F-43m", "film": "Ga2O3", "fit": 1}, "method": "One abrupt interface between two stoichiometric slabs in vacuum, at 0 K, with the film strained to the substrate. Indices are on the axes of each space group's standard setting. Each crystal was relaxed beforehand in r²SCAN+rVV10 in VASP. The learned potential PET-MAD ranked its faces and endings, and with D3 chose the arrangement, and but for magnetic metals and some other magnets set the film's thinning and inner displacements and each slab's far face, which DFT holds as they are. r²SCAN+rVV10 in our DFT code (PAW, 480 eV, dipole correction) relaxed up to 6 Å on each side of the interface, and the same atoms of each slab alone, for up to three pairs of endings. The values are those of the pair with the highest work of separation less the cost of its two cuts, which is the potential's less what the bare slabs gain in DFT. Band edges are those of the unstrained bulk crystals in HSE06, plus any spin–orbit shift from r²SCAN in VASP, lined up by the atoms' potentials in each slab's middle, and followed to the interface along any field there.", "check_against_measurements": {"summary": "The valence offsets were compared with published measurements on 103 pairs, whatever face was measured, and the conduction offsets on 40, many of them derived from measured gaps. They were 0.91 and 0.93 eV off (root mean square). Half of the valence offsets were within 0.38 eV, but 19 missed by over 1 eV, and the worst by 3.9 eV. Sorted afterwards, those with a face that is said to be made neutral by a partly filled plane, or with a warning of a field, did no better than predicting no change, and those with a gap of over 6 eV were about 1.2 eV off. The work and the dipole are unchecked. About a fifth of the library was added after this comparison: most of its magnets, ordered alloys and semimetals, every crystal of over 24 atoms, and those with Pr, Nd or a noble gas.", "properties": {"valence offset": {"bar": "missed, with a mean error in a change of 0.92 eV, against a bar of 0.35 and 1.76 for predicting no change", "least_change_taken_as_resolved": "0.95 eV"}, "conduction offset": {"bar": "missed, with a mean error in a change of 0.70 eV, against a bar of 0.35 and 1.42 for predicting no change", "least_change_taken_as_resolved": "0.95 eV"}}}, "known_limit": "Our DFT code often warns that a k-mesh, which is shifted off Γ, lacks the crystal's symmetry. For 107 bulk crystals with that warning, the HSE06 gaps were within 0.1 eV of VASP's. Its effect on the slabs is untested.", "warnings": ["Nothing tests how far the two crystals would react in time, or whether this interface could be grown. Other faces, endings or oxygen contents can give very different values."], "substrate": {"formula": "GaN", "space_group": "F-43m", "lattice_lengths_A": [4.497, 4.497, 4.497], "face": "(110)", "cells_in_the_ending": 1, "outer_planes_before_relaxing": "GaN, GaN at 1.6 Å", "on_the_relaxed_bare_face": "each element's outermost atom lies at a depth of 0.0 Å for N and 0.2 Å for Ga", "hse06_gap_eV": 3.0, "r2scan_rvv10_gap_without_spin_orbit_coupling_eV": 2.14, "spin_orbit_coupling_included": true, "bare_ionisation_energy_eV": 6.66, "bare_electron_affinity_eV": 3.66}, "film": {"formula": "Ga2O3", "space_group": "C2/m", "lattice_lengths_A": [12.235, 3.04, 5.807], "face": "(100)", "cells_in_the_ending": 1, "outer_planes_before_relaxing": "GaO₂, Ga at 1.0 Å, O₂ at 2.1 Å", "on_the_relaxed_bare_face": "each element's outermost atom lies at a depth of 0.0 Å for O and 0.2 Å for Ga", "note": "The lattice lengths are the unstrained crystal's, and the bare levels the strained film's.", "hse06_gap_eV": 4.17, "r2scan_rvv10_gap_without_spin_orbit_coupling_eV": 2.97, "spin_orbit_coupling_included": true, "bare_ionisation_energy_eV": 7.97, "bare_electron_affinity_eV": 3.81}, "fit": "3 cells of Ga₂O₃(100) on 4 of GaN(110), with [010] along [1-10], in 57.2 Å² and 216 atoms; the film is strained by +4.6% and +3.2% in the plane and −3.9% along its normal", "values": {"valence_offset_eV": -1.48, "conduction_offset_eV": -0.32, "work_of_separation_J_per_m2": 1.81, "shortest_distance_across_A": 1.84, "interface_dipole_eV": -0.17, "alignment": "staggered (type II), with the lower conduction edge in Ga₂O₃ and the higher valence edge in GaN"}, "standard_errors": {}, "definitions": {"valence_offset_eV": "The film's valence edge less the substrate's.", "conduction_offset_eV": "The film's conduction edge less the substrate's.", "work_of_separation_J_per_m2": "The energy to part the interface into two relaxed slabs, with the film still strained.", "shortest_distance_across_A": "The shortest distance between an atom of the substrate and one of the film.", "interface_dipole_eV": "How far joining raises the film's levels against the substrate's, from where a common vacuum level puts them."}, "search": ["the learned potential PET-MAD, with D3's dispersion, relaxed 32 placings, and has a work of separation of 1.74 J/m² for this one", "GaN ends, before relaxing and in one cell of its face, in GaN, GaN at 1.6 Å", "Ga₂O₃ ends, before relaxing and in one cell of its face, in GaO₂, Ga at 1.0 Å, O₂ at 2.1 Å"], "other_endings": [], "bonding": "shortest distance across 1.84 Å (O–Ga, the film's atom first); contacts within 1.17 times their covalent radii and 0.7 Å of both atoms' shortest: O–Ga 7.0 per nm² at 1.84–2.02 Å, Ga–N 7.0 per nm² at 1.97–2.11 Å", "structure": {"cell_A": [[3.18, 0.0, 0.0], [0.0, 17.986, 0.0], [0.0, 0.0, 53.76]], "symbols": "Ga N Ga N Ga N Ga N Ga N Ga N Ga N Ga N Ga N Ga N Ga N Ga N Ga N Ga N Ga N Ga N Ga N Ga N Ga N Ga N Ga N Ga N Ga N Ga N Ga N Ga N Ga N Ga N Ga N Ga N Ga N Ga N Ga N Ga N Ga N Ga N Ga N Ga N Ga N Ga N Ga N Ga N Ga N Ga N Ga N Ga N Ga N Ga N O O Ga Ga O O Ga Ga O O O O Ga Ga O O Ga Ga O O O O Ga Ga O O Ga Ga O O O O Ga Ga O O Ga Ga O O O O Ga Ga O O Ga Ga O O O O Ga Ga O O Ga Ga O O O O Ga Ga O O Ga Ga O O O O Ga Ga O O Ga Ga O O O O Ga Ga O O Ga Ga O O O O Ga Ga O O Ga Ga O O O O Ga Ga O O Ga Ga O O O O Ga Ga O O Ga Ga O O", "substrate_atoms": 96, "positions_from_the_learned_potential_A": [[1.59, 2.47, 6.97], [0.0, 3.36, 6.74], [0.0, 0.02, 8.29], [1.59, 1.12, 8.33], [1.59, 2.26, 9.95], [0.0, 3.38, 9.92], [0.0, 0.0, 11.51], [1.59, 1.12, 11.51], [1.59, 2.25, 13.1], [0.0, 3.37, 13.1], [3.18, 0.0, 14.69], [1.59, 1.12, 14.69], [1.59, 2.25, 16.28], [3.18, 3.37, 16.28], [0.0, 0.0, 17.87], [1.59, 1.12, 17.87], [1.59, 2.25, 19.43], [3.18, 3.36, 19.42], [3.18, 0.03, 21.05], [1.58, 1.14, 21.0], [1.56, 2.38, 22.51], [3.14, 3.47, 22.54], [0.04, 0.35, 24.15], [1.63, 1.34, 24.06], [1.59, 6.96, 6.97], [0.0, 7.86, 6.74], [0.0, 4.51, 8.29], [1.59, 5.61, 8.33], [1.59, 6.75, 9.95], [0.0, 7.88, 9.92], [0.0, 4.5, 11.51], [1.59, 5.62, 11.51], [1.59, 6.74, 13.1], [0.0, 7.87, 13.1], [3.18, 4.5, 14.69], [1.59, 5.62, 14.69], [1.59, 6.74, 16.28], [3.18, 7.87, 16.28], [0.0, 4.5, 17.87], [1.59, 5.62, 17.87], [1.59, 6.75, 19.44], [3.18, 7.86, 19.42], [3.16, 4.53, 20.96], [1.57, 5.61, 21.0], [1.55, 6.63, 22.66], [3.15, 7.7, 22.51], [3.04, 4.49, 24.19], [1.44, 5.59, 24.34], [1.59, 11.46, 6.97], [0.0, 12.35, 6.74], [0.0, 9.01, 8.29], [1.59, 10.11, 8.33], [1.59, 11.25, 9.95], [0.0, 12.38, 9.92], [0.0, 8.99, 11.51], [1.59, 10.12, 11.51], [1.59, 11.24, 13.1], [0.0, 12.37, 13.1], [3.18, 8.99, 14.69], [1.59, 10.12, 14.69], [1.59, 11.24, 16.28], [3.18, 12.37, 16.28], [0.0, 8.99, 17.87], [1.59, 10.12, 17.87], [1.59, 11.23, 19.49], [0.0, 12.37, 19.48], [3.17, 8.95, 21.02], [1.59, 10.08, 21.06], [1.64, 11.14, 22.73], [0.05, 12.27, 22.67], [0.09, 8.85, 24.0], [1.68, 9.86, 24.17], [1.59, 15.96, 6.97], [0.0, 16.85, 6.74], [0.0, 13.5, 8.29], [1.59, 14.61, 8.33], [1.59, 15.75, 9.95], [0.0, 16.87, 9.92], [0.0, 13.49, 11.51], [1.59, 14.61, 11.51], [1.59, 15.74, 13.1], [0.0, 16.86, 13.1], [3.18, 13.49, 14.69], [1.59, 14.61, 14.69], [1.59, 15.74, 16.28], [3.18, 16.86, 16.28], [0.0, 13.49, 17.87], [1.59, 14.61, 17.87], [1.59, 15.73, 19.49], [0.0, 16.86, 19.48], [0.02, 13.48, 21.09], [1.61, 14.63, 21.11], [1.62, 15.83, 22.71], [0.03, 16.96, 22.72], [0.06, 13.54, 24.09], [1.65, 14.58, 24.15], [1.73, 14.45, 47.02], [1.73, 17.92, 47.0], [0.14, 1.2, 46.77], [1.73, 16.18, 46.24], [0.14, 16.16, 45.25], [0.14, 13.21, 44.9], [1.73, 1.19, 43.97], [0.14, 16.32, 43.32], [1.73, 17.49, 43.23], [1.73, 14.85, 43.14], [0.14, 16.11, 41.37], [0.14, 13.42, 41.26], [1.73, 14.61, 41.23], [0.14, 17.75, 40.45], [1.73, 17.7, 39.48], [1.73, 14.78, 39.33], [0.14, 14.73, 38.36], [1.73, 17.88, 37.58], [0.14, 1.08, 37.54], [0.14, 16.37, 37.44], [1.73, 17.62, 35.66], [1.73, 14.92, 35.55], [0.14, 16.11, 35.52], [1.73, 1.27, 34.74], [0.14, 1.22, 33.77], [0.14, 16.28, 33.63], [1.73, 16.24, 32.65], [0.14, 13.38, 31.88], [1.73, 14.58, 31.83], [1.73, 17.87, 31.73], [0.14, 1.17, 29.94], [0.1, 16.42, 29.91], [1.68, 17.63, 29.9], [0.1, 14.77, 29.08], [1.68, 14.77, 28.05], [1.68, 17.67, 28.06], [0.09, 17.49, 27.21], [1.67, 14.92, 26.11], [0.08, 16.05, 26.11], [0.07, 13.43, 26.01], [1.73, 2.46, 47.02], [1.73, 5.92, 47.0], [0.14, 7.19, 46.77], [1.73, 4.19, 46.24], [0.14, 4.17, 45.25], [0.14, 1.22, 44.9], [1.73, 7.18, 43.97], [0.14, 4.32, 43.32], [1.73, 5.5, 43.23], [1.73, 2.86, 43.14], [0.14, 4.12, 41.37], [0.14, 1.43, 41.26], [1.73, 2.62, 41.23], [0.14, 5.76, 40.45], [1.73, 5.71, 39.48], [1.73, 2.79, 39.33], [0.14, 2.74, 38.36], [1.73, 5.88, 37.58], [0.14, 7.08, 37.54], [0.14, 4.38, 37.44], [1.73, 5.63, 35.66], [1.73, 2.93, 35.55], [0.14, 4.12, 35.52], [1.73, 7.26, 34.74], [0.14, 7.21, 33.77], [0.14, 4.29, 33.63], [1.73, 4.25, 32.65], [0.14, 1.39, 31.88], [1.73, 2.59, 31.83], [1.73, 5.88, 31.73], [0.13, 7.12, 29.89], [0.31, 4.5, 29.56], [1.93, 5.66, 29.66], [0.17, 2.74, 28.84], [1.75, 2.6, 27.88], [2.36, 5.96, 27.27], [0.83, 6.24, 26.27], [1.65, 2.26, 25.91], [0.05, 3.38, 25.65], [0.07, 0.89, 26.08], [1.73, 8.45, 47.02], [1.73, 11.92, 47.0], [0.14, 13.19, 46.77], [1.73, 10.18, 46.24], [0.14, 10.17, 45.25], [0.14, 7.22, 44.9], [1.73, 13.18, 43.97], [0.14, 10.32, 43.32], [1.73, 11.49, 43.23], [1.73, 8.86, 43.14], [0.14, 10.12, 41.37], [0.14, 7.42, 41.26], [1.73, 8.61, 41.23], [0.14, 11.75, 40.45], [1.73, 11.7, 39.48], [1.73, 8.78, 39.33], [0.14, 8.74, 38.36], [1.73, 11.88, 37.58], [0.14, 13.07, 37.54], [0.14, 10.37, 37.44], [1.73, 11.62, 35.66], [1.73, 8.93, 35.55], [0.14, 10.12, 35.52], [1.73, 13.26, 34.74], [0.14, 13.21, 33.77], [0.14, 10.29, 33.63], [1.73, 10.24, 32.65], [0.14, 7.39, 31.88], [1.73, 8.58, 31.83], [1.73, 11.88, 31.73], [0.12, 13.14, 29.98], [0.09, 10.44, 29.84], [1.67, 11.61, 29.87], [0.07, 8.78, 28.99], [1.66, 8.75, 28.05], [1.66, 12.04, 28.07], [0.07, 12.04, 27.18], [1.63, 9.41, 26.22], [0.04, 10.4, 26.47], [0.36, 8.0, 25.71]], "relaxed_positions_A": [[1.59, 2.47, 6.97], [0.0, 3.36, 6.74], [0.0, 0.02, 8.29], [1.59, 1.12, 8.33], [1.59, 2.26, 9.95], [0.0, 3.38, 9.92], [0.0, 0.0, 11.51], [1.59, 1.12, 11.51], [1.59, 2.25, 13.1], [0.0, 3.37, 13.1], [3.18, 0.0, 14.69], [1.59, 1.12, 14.69], [1.59, 2.25, 16.28], [3.18, 3.37, 16.28], [0.0, 0.0, 17.87], [1.59, 1.12, 17.87], [1.59, 2.26, 19.43], [3.18, 3.36, 19.43], [3.18, 0.04, 21.05], [1.58, 1.15, 21.01], [1.56, 2.38, 22.51], [3.14, 3.48, 22.55], [0.05, 0.36, 24.14], [1.64, 1.35, 24.08], [1.59, 6.96, 6.97], [0.0, 7.86, 6.74], [0.0, 4.51, 8.29], [1.59, 5.61, 8.33], [1.59, 6.75, 9.95], [0.0, 7.88, 9.92], [0.0, 4.5, 11.51], [1.59, 5.62, 11.51], [1.59, 6.74, 13.1], [0.0, 7.87, 13.1], [3.18, 4.5, 14.69], [1.59, 5.62, 14.69], [1.59, 6.74, 16.28], [3.18, 7.87, 16.28], [0.0, 4.5, 17.87], [1.59, 5.62, 17.87], [1.58, 6.75, 19.45], [3.18, 7.86, 19.43], [3.16, 4.54, 20.96], [1.57, 5.62, 21.01], [1.54, 6.62, 22.67], [3.14, 7.7, 22.53], [3.04, 4.5, 24.2], [1.43, 5.61, 24.38], [1.59, 11.46, 6.97], [0.0, 12.35, 6.74], [0.0, 9.01, 8.29], [1.59, 10.11, 8.33], [1.59, 11.25, 9.95], [0.0, 12.38, 9.92], [0.0, 8.99, 11.51], [1.59, 10.12, 11.51], [1.59, 11.24, 13.1], [0.0, 12.37, 13.1], [3.18, 8.99, 14.69], [1.59, 10.12, 14.69], [1.59, 11.24, 16.28], [3.18, 12.37, 16.28], [0.0, 8.99, 17.87], [1.59, 10.12, 17.87], [1.59, 11.23, 19.49], [0.0, 12.37, 19.49], [3.17, 8.94, 21.02], [1.59, 10.07, 21.07], [1.64, 11.13, 22.74], [0.05, 12.26, 22.68], [0.08, 8.83, 24.01], [1.67, 9.85, 24.19], [1.59, 15.96, 6.97], [0.0, 16.85, 6.74], [0.0, 13.5, 8.29], [1.59, 14.61, 8.33], [1.59, 15.75, 9.95], [0.0, 16.87, 9.92], [0.0, 13.49, 11.51], [1.59, 14.61, 11.51], [1.59, 15.74, 13.1], [0.0, 16.86, 13.1], [3.18, 13.49, 14.69], [1.59, 14.61, 14.69], [1.59, 15.74, 16.28], [3.18, 16.86, 16.28], [0.0, 13.49, 17.87], [1.59, 14.61, 17.87], [1.59, 15.73, 19.49], [0.0, 16.86, 19.48], [0.02, 13.48, 21.09], [1.61, 14.63, 21.11], [1.62, 15.84, 22.71], [0.03, 16.97, 22.73], [0.07, 13.55, 24.07], [1.66, 14.59, 24.14], [1.74, 14.46, 47.0], [1.74, 17.93, 46.98], [0.15, 1.21, 46.76], [1.74, 16.19, 46.22], [0.15, 16.18, 45.23], [0.15, 13.23, 44.88], [1.74, 1.2, 43.95], [0.15, 16.33, 43.3], [1.74, 17.5, 43.21], [1.74, 14.87, 43.12], [0.15, 16.13, 41.35], [0.15, 13.43, 41.24], [1.74, 14.62, 41.21], [0.15, 17.76, 40.43], [1.74, 17.71, 39.46], [1.74, 14.79, 39.32], [0.15, 14.75, 38.34], [1.74, 17.89, 37.57], [0.15, 1.1, 37.52], [0.15, 16.38, 37.42], [1.74, 17.63, 35.65], [1.74, 14.94, 35.54], [0.15, 16.13, 35.5], [1.74, 1.28, 34.72], [0.15, 1.23, 33.75], [0.15, 16.3, 33.61], [1.74, 16.25, 32.63], [0.15, 13.4, 31.86], [1.74, 14.59, 31.81], [1.74, 17.89, 31.71], [0.15, 1.18, 29.93], [0.11, 16.43, 29.91], [1.69, 17.64, 29.88], [0.11, 14.79, 29.06], [1.69, 14.79, 28.04], [1.69, 17.67, 28.05], [0.1, 17.5, 27.2], [1.68, 14.93, 26.08], [0.09, 16.07, 26.09], [0.07, 13.44, 26.0], [1.74, 2.47, 47.0], [1.74, 5.94, 46.98], [0.15, 7.21, 46.76], [1.74, 4.2, 46.22], [0.15, 4.19, 45.23], [0.15, 1.24, 44.88], [1.74, 7.2, 43.95], [0.15, 4.34, 43.3], [1.74, 5.51, 43.21], [1.74, 2.88, 43.12], [0.15, 4.14, 41.35], [0.15, 1.44, 41.24], [1.74, 2.63, 41.21], [0.15, 5.77, 40.43], [1.74, 5.72, 39.46], [1.74, 2.8, 39.32], [0.15, 2.76, 38.34], [1.74, 5.9, 37.57], [0.15, 7.09, 37.52], [0.15, 4.39, 37.42], [1.74, 5.64, 35.65], [1.74, 2.95, 35.54], [0.15, 4.14, 35.5], [1.74, 7.28, 34.72], [0.15, 7.23, 33.75], [0.15, 4.31, 33.61], [1.74, 4.26, 32.63], [0.15, 1.41, 31.86], [1.74, 2.6, 31.81], [1.74, 5.9, 31.71], [0.12, 7.15, 29.88], [0.35, 4.52, 29.54], [1.97, 5.68, 29.58], [0.19, 2.76, 28.83], [1.77, 2.61, 27.88], [2.31, 5.96, 27.34], [0.8, 6.24, 26.29], [1.66, 2.26, 25.91], [0.06, 3.4, 25.67], [0.08, 0.91, 26.09], [1.74, 8.47, 47.0], [1.74, 11.93, 46.98], [0.15, 13.2, 46.76], [1.74, 10.2, 46.22], [0.15, 10.18, 45.23], [0.15, 7.23, 44.88], [1.74, 13.19, 43.95], [0.15, 10.34, 43.3], [1.74, 11.51, 43.21], [1.74, 8.87, 43.12], [0.15, 10.13, 41.35], [0.15, 7.44, 41.24], [1.74, 8.63, 41.21], [0.15, 11.77, 40.43], [1.74, 11.72, 39.46], [1.74, 8.8, 39.32], [0.15, 8.75, 38.34], [1.74, 11.89, 37.57], [0.15, 13.09, 37.52], [0.15, 10.39, 37.42], [1.74, 11.64, 35.65], [1.74, 8.94, 35.54], [0.15, 10.13, 35.5], [1.74, 13.27, 34.72], [0.15, 13.22, 33.75], [0.15, 10.3, 33.61], [1.74, 10.26, 32.63], [0.15, 7.4, 31.86], [1.74, 8.6, 31.81], [1.74, 11.89, 31.71], [0.12, 13.16, 29.97], [0.09, 10.46, 29.84], [1.67, 11.62, 29.86], [0.07, 8.8, 28.98], [1.66, 8.77, 28.05], [1.66, 12.05, 28.06], [0.07, 12.06, 27.17], [1.62, 9.43, 26.22], [0.04, 10.41, 26.5], [0.33, 7.99, 25.73]], "largest_force_eV_per_A": 0.027}, "run_times": ["structure search with the learned potential PET-MAD and D3 (216 atoms): 469 s on 16 vCPUs (AMD EPYC).", "r²SCAN+rVV10 potentials and edges of a bulk crystal in our DFT code, 2 runs (2 to 10 atoms): 6 s each on 16 vCPUs (AMD EPYC).", "HSE06 band edges of a bulk crystal in our DFT code, 2 runs (2 to 10 atoms): 4 to 10 s each on 16 vCPUs (AMD EPYC).", "r²SCAN+rVV10 relaxation of a slab in our DFT code, 3 runs (96 to 216 atoms): 235 to 1,262 s each on 16 vCPUs (AMD EPYC, Intel Xeon).", "r²SCAN+rVV10 single point of a slab in our DFT code (216 atoms): 315 s on 60 vCPUs (AMD EPYC).", "r²SCAN+rVV10 single point of a slab in our DFT code, 2 runs (96 to 120 atoms): 82 to 84 s each on 16 vCPUs (AMD EPYC)."]}